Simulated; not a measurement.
{"series": "Au clusters on bare rutile TiO₂(110)", "what_changes": "the number of atoms", "about": "These values are gathered from the members' own records, and the series may have further members that aren't given here. A pair of members is compared in the methods that have both. The methods disagree on it if two put it in opposite orders, each by more than any stated margin, and it's otherwise too close to tell if one is within that margin. Signs are counted likewise. A percentage is null where the mean size is within the margin. Agreement between methods doesn't show that they're right.", "quantities": [{"quantity": "heaped less flat, for the whole cluster (positive if flat is lower), in eV", "methods_and_checks": ["Slab DFT in our DFT code, on the lowest flat and heaped clusters that a search with learned potentials and DFT found. Each semilocal method relaxed those, and any hybrid's or VASP's values are single points. A positive binding is a gain. One that breaks or much stretches a bond of the slab counts as reacted, and is used only where no other was found, or where most clusters react. A cluster is heaped if an atom sits on top of others, or stands over 1.2 Å above one and clearly further from the slab, so an upright one counts. Any other is called flat, and can be tilted, puckered or even three-dimensional. Either may be a saddle. This method missed our own marks against measurements. In r²SCAN+rVV10, dimers' binding on metals had a median error of 47% (0.09 eV; always guessing the measured median gives 34%), too strong in 6 of 14, with the right sign in 10 of 11 changes over 0.1 eV. Lone atoms' binding, nearly all on metals, had a median error of 26% (0.53 eV; always guessing the measured median gives 15%), too strong in 21 of 26, with the right sign in 48 of 62 changes over 0.1 eV. Whether the flat cluster of six is the lower gave the observed wetting in 50 of 59 pairs, and wrongly said 'wets' in 9 and 'does not wet' in 0, while guessing that metals alone are wetted gets 50. No nitride, silica or passivated face was among these. The search can miss a form's lowest cluster, and the slab, its mesh or a sheet's cell can be too small. A search of twice the effort from another seed, on 25 random pairs whose surface mostly stays intact, ended over 0.1 eV lower for 8 of 129 structures and as much higher for 1 (by at most 1.2 eV, or 11% of that one's binding against free atoms). It found 6 forms that the first hadn't, and missed 3. With a denser mesh (and a metal one layer thicker) or a wider sheet, the binding per atom of 12 clusters of four against free atoms moved by at most 0.09 eV (2%). Heaped less flat moved by at most 0.11 eV (10% of its mean size), but for one case whose new search missed the lowest heap, by 2.0 eV."], "members": [{"member": "2 atoms", "r²SCAN+rVV10": 0.82, "PBEsol": 0.72, "rev-vdW-DF2": 0.61, "HSE06+D3(BJ)": 0.73}, {"member": "3 atoms", "r²SCAN+rVV10": -0.11, "PBEsol": -0.37, "rev-vdW-DF2": -0.28}, {"member": "4 atoms", "r²SCAN+rVV10": 0.58, "PBEsol": 0.27, "rev-vdW-DF2": 0.39, "HSE06+D3(BJ)": 0.56}, {"member": "5 atoms", "r²SCAN+rVV10": 0.33, "PBEsol": 0.05, "rev-vdW-DF2": 0.14}, {"member": "6 atoms", "r²SCAN+rVV10": -0.11, "PBEsol": -0.32, "rev-vdW-DF2": -0.26, "HSE06+D3(BJ)": -0.13}], "agreement": {"margin": 0.05, "all methods": {"on_each_member's_sign": {"agree": 4, "disagree": 0, "too_close_to_tell": 1}, "on_each_pair's_order": {"agree": 9, "disagree": 0, "too_close_to_tell": 1}}, "PBEsol against r²SCAN+rVV10": {"on_each_member's_sign": {"agree": 4, "disagree": 0, "too_close_to_tell": 1}, "on_each_pair's_order": {"agree": 9, "disagree": 0, "too_close_to_tell": 1}, "mean_difference": -0.232, "mean_absolute_difference_as_percent_of_the_mean_size": 59.5, "mean_absolute_difference_in_changes_between_members_as_percent_of_their_mean_size": 19.2}, "rev-vdW-DF2 against r²SCAN+rVV10": {"on_each_member's_sign": {"agree": 5, "disagree": 0}, "on_each_pair's_order": {"agree": 9, "disagree": 0, "too_close_to_tell": 1}, "mean_difference": -0.182, "mean_absolute_difference_as_percent_of_the_mean_size": 46.7, "mean_absolute_difference_in_changes_between_members_as_percent_of_their_mean_size": 5.5}, "HSE06+D3(BJ) against r²SCAN+rVV10": {"on_each_member's_sign": {"agree": 3, "disagree": 0}, "on_each_pair's_order": {"agree": 3, "disagree": 0}, "mean_difference": -0.0433, "mean_absolute_difference_as_percent_of_the_mean_size": 8.6, "mean_absolute_difference_in_changes_between_members_as_percent_of_their_mean_size": 7.5}}}, {"quantity": "binding of the last atom, against a lone adatom, in eV", "methods_and_checks": ["Slab DFT in our DFT code, on the lowest flat and heaped clusters that a search with learned potentials and DFT found. Each semilocal method relaxed those, and any hybrid's or VASP's values are single points. A positive binding is a gain. One that breaks or much stretches a bond of the slab counts as reacted, and is used only where no other was found, or where most clusters react. A cluster is heaped if an atom sits on top of others, or stands over 1.2 Å above one and clearly further from the slab, so an upright one counts. Any other is called flat, and can be tilted, puckered or even three-dimensional. Either may be a saddle. This method missed our own marks against measurements. In r²SCAN+rVV10, dimers' binding on metals had a median error of 47% (0.09 eV; always guessing the measured median gives 34%), too strong in 6 of 14, with the right sign in 10 of 11 changes over 0.1 eV. Lone atoms' binding, nearly all on metals, had a median error of 26% (0.53 eV; always guessing the measured median gives 15%), too strong in 21 of 26, with the right sign in 48 of 62 changes over 0.1 eV. Whether the flat cluster of six is the lower gave the observed wetting in 50 of 59 pairs, and wrongly said 'wets' in 9 and 'does not wet' in 0, while guessing that metals alone are wetted gets 50. No nitride, silica or passivated face was among these. The search can miss a form's lowest cluster, and the slab, its mesh or a sheet's cell can be too small. A search of twice the effort from another seed, on 25 random pairs whose surface mostly stays intact, ended over 0.1 eV lower for 8 of 129 structures and as much higher for 1 (by at most 1.2 eV, or 11% of that one's binding against free atoms). It found 6 forms that the first hadn't, and missed 3. With a denser mesh (and a metal one layer thicker) or a wider sheet, the binding per atom of 12 clusters of four against free atoms moved by at most 0.09 eV (2%). Heaped less flat moved by at most 0.11 eV (10% of its mean size), but for one case whose new search missed the lowest heap, by 2.0 eV."], "members": [{"member": "2 atoms", "r²SCAN+rVV10": 2.57, "PBEsol": 2.77, "rev-vdW-DF2": 2.5, "HSE06+D3(BJ)": 2.55}, {"member": "3 atoms", "r²SCAN+rVV10": 1.22, "PBEsol": 1.51, "rev-vdW-DF2": 1.33}, {"member": "4 atoms", "r²SCAN+rVV10": 2.09, "PBEsol": 1.91, "rev-vdW-DF2": 1.92}, {"member": "5 atoms", "r²SCAN+rVV10": 1.75, "PBEsol": 1.96, "rev-vdW-DF2": 1.62}, {"member": "6 atoms", "r²SCAN+rVV10": 1.56, "PBEsol": 1.72, "rev-vdW-DF2": 1.68}], "agreement": {"margin": 0.05, "all methods": {"on_each_member's_sign": {"agree": 5, "disagree": 0}, "on_each_pair's_order": {"agree": 8, "disagree": 1, "too_close_to_tell": 1}}, "PBEsol against r²SCAN+rVV10": {"on_each_member's_sign": {"agree": 5, "disagree": 0}, "on_each_pair's_order": {"agree": 9, "disagree": 0, "too_close_to_tell": 1}, "mean_difference": 0.136, "mean_absolute_difference_as_percent_of_the_mean_size": 11.3, "mean_absolute_difference_in_changes_between_members_as_percent_of_their_mean_size": 30.7}, "rev-vdW-DF2 against r²SCAN+rVV10": {"on_each_member's_sign": {"agree": 5, "disagree": 0}, "on_each_pair's_order": {"agree": 9, "disagree": 1}, "mean_difference": -0.028, "mean_absolute_difference_as_percent_of_the_mean_size": 6.5, "mean_absolute_difference_in_changes_between_members_as_percent_of_their_mean_size": 25.4}}}, {"quantity": "energy per atom over the bulk metal, in eV", "methods_and_checks": ["Slab DFT in our DFT code, on the lowest flat and heaped clusters that a search with learned potentials and DFT found. Each semilocal method relaxed those, and any hybrid's or VASP's values are single points. A positive binding is a gain. One that breaks or much stretches a bond of the slab counts as reacted, and is used only where no other was found, or where most clusters react. A cluster is heaped if an atom sits on top of others, or stands over 1.2 Å above one and clearly further from the slab, so an upright one counts. Any other is called flat, and can be tilted, puckered or even three-dimensional. Either may be a saddle. This method missed our own marks against measurements. In r²SCAN+rVV10, dimers' binding on metals had a median error of 47% (0.09 eV; always guessing the measured median gives 34%), too strong in 6 of 14, with the right sign in 10 of 11 changes over 0.1 eV. Lone atoms' binding, nearly all on metals, had a median error of 26% (0.53 eV; always guessing the measured median gives 15%), too strong in 21 of 26, with the right sign in 48 of 62 changes over 0.1 eV. Whether the flat cluster of six is the lower gave the observed wetting in 50 of 59 pairs, and wrongly said 'wets' in 9 and 'does not wet' in 0, while guessing that metals alone are wetted gets 50. No nitride, silica or passivated face was among these. The search can miss a form's lowest cluster, and the slab, its mesh or a sheet's cell can be too small. A search of twice the effort from another seed, on 25 random pairs whose surface mostly stays intact, ended over 0.1 eV lower for 8 of 129 structures and as much higher for 1 (by at most 1.2 eV, or 11% of that one's binding against free atoms). It found 6 forms that the first hadn't, and missed 3. With a denser mesh (and a metal one layer thicker) or a wider sheet, the binding per atom of 12 clusters of four against free atoms moved by at most 0.09 eV (2%). Heaped less flat moved by at most 0.11 eV (10% of its mean size), but for one case whose new search missed the lowest heap, by 2.0 eV."], "members": [{"member": "2 atoms", "r²SCAN+rVV10": 1.49, "PBEsol": 1.52, "rev-vdW-DF2": 1.36}, {"member": "3 atoms", "r²SCAN+rVV10": 1.51, "PBEsol": 1.48, "rev-vdW-DF2": 1.33}, {"member": "4 atoms", "r²SCAN+rVV10": 1.31, "PBEsol": 1.36, "rev-vdW-DF2": 1.17}, {"member": "5 atoms", "r²SCAN+rVV10": 1.25, "PBEsol": 1.28, "rev-vdW-DF2": 1.13}, {"member": "6 atoms", "r²SCAN+rVV10": 1.25, "PBEsol": 1.26, "rev-vdW-DF2": 1.1}], "agreement": {"margin": 0.04, "all methods": {"on_each_member's_sign": {"agree": 5, "disagree": 0}, "on_each_pair's_order": {"agree": 7, "disagree": 0, "too_close_to_tell": 3}}, "PBEsol against r²SCAN+rVV10": {"on_each_member's_sign": {"agree": 5, "disagree": 0}, "on_each_pair's_order": {"agree": 8, "disagree": 0, "too_close_to_tell": 2}, "mean_difference": 0.018, "mean_absolute_difference_as_percent_of_the_mean_size": 2.2, "mean_absolute_difference_in_changes_between_members_as_percent_of_their_mean_size": 23.7}, "rev-vdW-DF2 against r²SCAN+rVV10": {"on_each_member's_sign": {"agree": 5, "disagree": 0}, "on_each_pair's_order": {"agree": 7, "disagree": 0, "too_close_to_tell": 3}, "mean_difference": -0.144, "mean_absolute_difference_as_percent_of_the_mean_size": 10.6, "mean_absolute_difference_in_changes_between_members_as_percent_of_their_mean_size": 18.4}}}]}